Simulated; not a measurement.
{"formula": "LaSi3", "space_group": "Cmcm", "property": "orbital make-up of the electronic states", "method": {"name": "r²SCAN, with Löwdin's projections of the states", "program": "our DFT code", "known_error": "In our tests on 61 crystals, our DFT code and VASP agreed within 0.05 eV on a centre and 1 point on a share nine times in ten, but another choice of orbitals often changes a share by 10 to 60% of itself, and typically moves a centre by 0.1 eV, or by 0.3 for an early metal's d and 0.7 for a metal's p."}, "notes": ["Our DFT code projects the states on free atoms' orbitals, made orthogonal by Löwdin's method, and our own script averages over energy, so counts and shares are approximate.", "A shell's centre is the mean energy of the middle 80% of its filled states, over all its element's atoms, and its marks are the means around their 10% and 90% points. Its count includes its share of the bonds, so a formally empty shell has one too.", "Energies are from the Fermi level, and states are counted down to −12 eV, or −17 for La 5d and Si 3p. A shell may have gaps between its marks, so its centre is a mean and needn't be a level. Weight in a distant band can pull a mark far out, and the centre too.", "Densities of states are of both spins, and are converged to about 5%, except beside narrow peaks and in dips. Those at the Fermi level are averaged over about 0.1 eV, so beside a steep edge they take in its tail.", "The rest of the states lies in shells that aren't named, such as most elements' outer s, or in no orbital, as between the atoms. Most metals' empty p shells aren't projected on, so their neighbours' counts and shares take in part of that weight.", "The d shell of La is wide enough to take in part of the neighbours' states, so its weight in the filled states and at the Fermi level can be too high.", "The f shell of La is empty in the free atom, so its count is mixed in from other states, and its weight in the filled states and at the Fermi level depends much on the projection."], "caution": "The crystal's structure or ground state is in some doubt; see the notes after the results.", "structure": {"cell": {"a": 3.921, "b": 22.791, "c": 3.847}, "sites": [["La", "4c", 0, 0.09, 0.25], ["Si", "4c", 0, 0.4713, 0.25], ["Si", "4c", 0, 0.6975, 0.25], ["Si", "4c", 0, 0.8003, 0.25]], "relaxed_in": "r²SCAN", "starting_structure": "a guess, made by putting other elements into a known structure and scaling its cell"}, "values": {"filled_shells": {"La 5d": {"electrons_per_atom": 2.3, "centre_eV": -2.44, "lower_mark_eV": -7.6, "upper_mark_eV": -0.5}, "La 4f": {"electrons_per_atom": 0.2, "centre_eV": -1.66, "lower_mark_eV": -5.3, "upper_mark_eV": -0.3}, "Si 3p": {"electrons_per_atom": 2.7, "centre_eV": -3.08, "lower_mark_eV": -8.4, "upper_mark_eV": -0.8}}, "states_at_the_fermi_level_per_eV_per_atom": 0.36, "mean_states_per_eV_per_atom_in_ranges_from_the_fermi_level": {"−1.5 to 0 eV": 0.56, "−0.3 to 0 eV": 0.38, "0 to 0.3 eV": 0.33, "0 to 1.5 eV": 0.36}, "shares_at_the_fermi_level_percent": {"Si 3p": 54, "La 5d": 32, "La 4f": 4, "the rest": 10}, "states_at_the_fermi_level_per_eV_per_atom_of_its_element": {"La 5d": 0.46, "La 4f": 0.064, "Si 3p": 0.26}}, "ground_state": {"method": "r²SCAN", "program": "our DFT code", "energy_above_hull_meV_per_atom": 221, "magnetic_order": "none"}, "notes_on_the_results": {"notes": ["Within 1.5 eV of the Fermi level the density of states, per eV and atom and averaged over about 0.1 eV, is highest (0.80) at −0.95 eV. Within 1.5 eV of the Fermi level it is lowest (0.22) at +0.50 eV.", "The remaining notes are on the crystal's structure and ground state.", "The crystal's relaxation moved far from the starting structure.", "Another structure of this formula, one built by analogy with a form of PmSi₃, in space group P6_3/mmc, lies 78 meV per atom below the crystal."]}, "run_times": {"this_property": ["Our DFT code, r²SCAN single point with density of states (8 atoms, 9×9×9 k-mesh, 17×17×17 k-mesh for the density of states): 28 s on 16 vCPUs (AMD EPYC)."]}}